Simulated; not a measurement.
{"formula": "LiSrAsS3", "space_group": "P2_1/c", "property": "effective masses", "method": {"name": "r²SCAN without spin–orbit coupling or phonons, as the bare bands' conductivity masses, averaged over each edge's carriers at 300 K", "program": "The DFT code and BoltzTraP2 26.3.1", "known_error": "In our tests against HSE06 with spin–orbit coupling, r²SCAN's mean masses were 8% off for the electrons of 12 semiconductors and 13% off for the holes of nine, which were mostly too light."}, "notes": ["A carrier's mass is the harmonic mean over directions.", "The distance to the next band is the least at one k-point, among the states within 0.1 eV of the edge.", "Coordinates of k are in the reciprocal axes of the conventional cell.", "The remaining notes are on the crystal's structure and ground state.", "The gap in r²SCAN is typically 20 to 30% too narrow, by our tests."], "structure": {"cell": {"a": 5.974, "b": 12.209, "c": 7.788, "beta": 92.63}, "sites": [["Li", "4e", 0.2491, 0.227, 0.1387], ["Sr", "4e", 0.2595, 0.5726, 0.1662], ["As", "4e", 0.2205, 0.5987, 0.6658], ["S", "4e", 0.1503, 0.1318, 0.8552], ["S", "4e", 0.2369, 0.057, 0.3343], ["S", "4e", 0.3311, 0.7233, 0.8687]], "relaxed_in": "r²SCAN", "starting_structure": "a guess, made by putting other elements into another crystal's structure, and relaxing or resizing it with learned potentials"}, "values": {"electron_mass_mₑ": 0.47, "electron_masses_by_direction_mₑ": {"at 17° from the normal to the bc plane": 0.32, "along b": 0.59, "at 17° from c": 0.64}, "electron_density_of_states_mass_mₑ": 0.47, "effective_density_of_conduction_states_at_300_K_per_cm3": 8.2e+18, "conduction_bottom_at": "zone-boundary point k = (0.5, 0, 0)", "distance_to_the_next_conduction_band_eV": 0.44, "hole_mass_mₑ": 2.1, "hole_masses_by_direction_mₑ": {"along c": 1.2, "along b": 1.8, "normal to the bc plane": 17}, "hole_density_of_states_mass_mₑ": 3.8, "effective_density_of_valence_states_at_300_K_per_cm3": 1.8e+20, "valence_top_at": "near k = (0.33, 0, 0)", "distance_to_the_next_valence_band_eV": 0.03}, "ground_state": {"method": "r²SCAN", "program": "dft", "energy_above_hull_meV_per_atom": 0, "magnetic_order": "none"}, "run_times": {"this_property": ["r²SCAN single point with band energies, 6 runs (24 atoms, 16 k-points): from 14 s (bands at 38 k-points) to 87 s (bands at 320 k-points) on 16 vCPUs, summing to 3.5 min.", "r²SCAN single point with band energies (24 atoms, 16 k-points, bands at 1 k-point): 11 s on 4 vCPUs (AMD EPYC).", "BoltzTraP2, band interpolation and Boltzmann transport (24 atoms, 6 bands, 644 irreducible k-points): 19 s on 4 vCPUs (AMD EPYC).", "Together these used 58 vCPU-minutes."]}}